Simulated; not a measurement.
{"material": "I4₁md TaP(001) on I4₁/a CaMoO₄(001)", "family": "metals on semiconductors and insulators", "design": {"substrate": "CaMoO4", "film": "TaP", "fit": 1}, "method": "One abrupt interface between two stoichiometric slabs in vacuum, at 0 K, with the film strained to the substrate. The bulk runs that line the slabs up are on that build too, but HSE06's edges are from an earlier one, and keep the places that they have there against the middle of r²SCAN+rVV10's gap. Indices are on the axes of each space group's standard setting. Each crystal was relaxed beforehand in r²SCAN+rVV10 in VASP. The learned potential PET-MAD ranked its faces and endings, and with D3 chose the arrangement, and but for magnetic metals and some other magnets set the film's thinning and inner displacements and each slab's far face, which DFT holds as they are. On earlier builds of our DFT code (PAW, 480 eV, dipole correction), r²SCAN+rVV10 first relaxed up to 6 Å on each side of the interface, and the same atoms of each slab alone, for up to three pairs of endings. The reported pair is the one that then had the highest work of separation less the cost of its two cuts, which is the potential's less what the bare slabs gain in DFT. The (001) of TaP is cut with its metal outermost. Wherever its bare slab's outer plane isn't yet wholly of P, the method starts that slab again with its outer bilayer slid and turned over, so that each Ta lies over an atom of P in the next bilayer, and each P over one of Ta. The film is then joined to the substrate again. PET-MAD, with D3, tries 48 placings of the two relaxed slabs as rigid bodies, though not with the film mirrored, which would differ here, and r²SCAN+rVV10 relaxes the best. That cell ends 0.74 J/m² above the first, so the first is reported. In the reported joined cell, TaP's outer plane is still wholly of Ta. The other bare slab is the search's own, and may not be its lowest. Band edges are those of the unstrained bulk crystals in HSE06, plus any spin–orbit shift, lined up by the atoms' potentials in each slab's middle, and followed to the interface along any field there. The spin–orbit shifts of CaMoO₄ are from r²SCAN in VASP.", "check_against_measurements": {"summary": "The barriers were compared with published measurements on 249 pairs, whatever face was measured and with a pair's two barriers related by its measured gap, and were 0.45 eV off for electrons and 0.53 for holes (root mean square), with the largest misses on wide gaps. Their differences between two substrates under one metal beat predicting none, though for electrons only narrowly without the gaps of over 5 eV, but those between two metals on one substrate didn't: they were 0.44 eV off against 0.38, though 70% of those measured at 0.2 eV or more had the right sign. The works were compared with those of 62 pairs, mostly from liquid drops on ceramics or glass and then raised by 28% (the median by which the solid metals' calculated surface energies exceed their liquids' measured surface tensions), and were 0.76 J/m² too high on average, most of all on nitrides, SiC and diamond, and their differences were worse than predicting none (1.04 against 0.54 J/m²). The dipole is unchecked. Where two metals' barriers were calculated to differ by 0.65 eV or more, the measured difference was typically a third of that, so a ranking of metals is the calculation's, and may not hold in real contacts. The 25 electron barriers that were calculated at 0.6 eV or less, with 1.5 eV or more for holes, were 0.5 eV too low on average. About a fifth of the library was added after this comparison: most of its magnets, ordered alloys and semimetals, every crystal of over 24 atoms, and those with Pr, Nd or a noble gas. Eleven electron barriers with those metals, seven of them Cr's, were then 0.77 eV off, or 0.43 without Cr on BN, which was 2.2 eV too low. Three more were stopped unfinished.", "properties": {"electron barrier": {"bar": "missed, with an error in a change of substrate of 0.63 eV, against a bar of 0.40 and 1.31 for predicting no change", "least_change_taken_as_resolved": "0.65 eV"}, "hole barrier": {"bar": "missed, with an error in a change of substrate of 0.80 eV, against a bar of 0.40 and 1.71 for predicting no change", "least_change_taken_as_resolved": "0.8 eV"}}, "failed": {"a barrier's change between two metals on one substrate": "an error of 0.44 eV, against a bar of 0.40 and 0.38 for predicting no change", "work of separation": "an error in a change of 1.04 J/m², against a bar of 0.45 and 0.54 for predicting no change"}}, "known_limit": "Against measurements of liquid metals on crystals with a gap, this method's works of separation did worse than predicting no change. They are those of ideal, clean faces, and can be many times the measured ones, above all on diamond, SiC and nitrides. Our DFT code often warns that a k-mesh, which is shifted off Γ, lacks the crystal's symmetry. For 107 bulk crystals with that warning, the HSE06 gaps were within 0.1 eV of VASP's. Its effect on the slabs is untested.", "warnings": ["Nothing tests how far the two crystals would react in time, or whether this interface could be grown. Other faces, endings or oxygen contents can give very different values."], "caution": "Some of these results are doubtful; see the notes after them.", "substrate": {"formula": "CaMoO4", "space_group": "I4_1/a", "lattice_lengths_A": [5.209, 5.209, 11.305], "face": "(001)", "cells_in_the_ending": 1, "outer_planes_before_relaxing": "O₂, CaMo at 1.0 Å, O₂ at 1.9 Å, O₂ at 2.8 Å", "on_the_relaxed_bare_face": "each element's outermost atom lies at a depth of 0.0 Å for O, 1.0 Å for Mo and 1.0 Å for Ca", "hse06_gap_eV": 4.82, "r2scan_rvv10_gap_without_spin_orbit_coupling_eV": 3.74, "spin_orbit_coupling_included": true, "bare_ionisation_energy_eV": 8.45, "bare_electron_affinity_eV": 3.64}, "film": {"formula": "TaP", "space_group": "I4_1md", "lattice_lengths_A": [3.318, 3.318, 11.35], "face": "(001)", "cells_in_the_ending": 1, "outer_planes_before_relaxing": "Ta, P at 0.9 Å, Ta at 2.8 Å", "on_the_relaxed_bare_face": "each element's outermost atom lies at a depth of 0.0 Å for P and 0.9 Å for Ta", "note": "The lattice lengths are the unstrained crystal's, and the bare levels the strained film's.", "bare_work_function_eV": 4.43}, "fit": "5 cells of TaP(001) on 2 of CaMoO₄(001), with [120] along [110], in 54.3 Å² and 134 atoms; the film is strained by −0.7% and −0.7% in the plane and +0.8% along its normal", "values": {"electron_barrier_eV": 0.42, "hole_barrier_eV": 4.4, "work_of_separation_J_per_m2": 1.07, "shortest_distance_across_A": 1.95, "interface_dipole_eV": 0.37}, "standard_errors": {"electron_barrier_eV": 0.2, "hole_barrier_eV": 0.2, "interface_dipole_eV": 0.2}, "definitions": {"electron_barrier_eV": "The substrate's conduction edge less the Fermi level.", "hole_barrier_eV": "The Fermi level less the substrate's valence edge.", "work_of_separation_J_per_m2": "The energy to part the interface into two relaxed slabs, with the film still strained.", "shortest_distance_across_A": "The shortest distance between an atom of the substrate and one of the film.", "interface_dipole_eV": "How far joining raises the film's levels against the substrate's, from where a common vacuum level puts them.", "standard_errors": "Rough allowances for tied endings, a field in a slab, charge in r²SCAN's bands or a semimetal's gap on the k-mesh. They aren't statistical, and leave out the method's own error."}, "search": ["the learned potential PET-MAD, with D3's dispersion, relaxed 32 placings, and has a work of separation of 2.73 J/m² for this one, against its own bare slabs", "CaMoO₄ ends, before relaxing and in one cell of its face, in O₂, CaMo at 1.0 Å, O₂ at 1.9 Å, O₂ at 2.8 Å", "TaP ends, before relaxing and in one cell of its face, in Ta, P at 0.9 Å, Ta at 2.8 Å"], "other_endings": [], "bonding": "shortest distance across 1.95 Å (Ta–O, the film's atom first); contacts within 1.17 times their covalent radii and 0.7 Å of both atoms' shortest: Ta–O 11.1 per nm² at 1.95–2.39 Å, Ta–Mo 1.8 per nm² at 2.62 Å", "structure": {"cell_A": [[5.209, 5.209, 0.0], [-5.209, 5.209, 0.0], [0.0, 0.0, 48.0]], "symbols": "O O Ca Mo O O O O Ca Mo O O O O Ca Mo O O O O Ca Mo O O O O Ca Mo O O O O Ca Mo O O O O Ca Mo O O O O Ca Mo O O O O Ca Mo O O O O Ca Mo O O O O Ca Mo O O O O Ca Mo O O O O Ca Mo O O O O Ca Mo O O P Ta P Ta P Ta P Ta P Ta P Ta P Ta P Ta P Ta P Ta P Ta P Ta P Ta P Ta P Ta P Ta P Ta P Ta P Ta P Ta P Ta P Ta P Ta P Ta P Ta", "substrate_atoms": 84, "positions_from_the_learned_potential_A": [[0.88, 4.06, 7.43], [-0.88, 6.37, 7.43], [2.6, 2.6, 8.46], [-0.0, 0.0, 8.4], [3.92, 4.32, 9.31], [-3.93, 6.1, 9.31], [1.26, 3.45, 10.24], [-1.25, 6.97, 10.24], [-2.61, 5.21, 11.18], [-0.0, 2.6, 11.18], [-0.8, 9.06, 12.16], [0.8, 1.36, 12.16], [-1.81, 6.55, 13.06], [1.81, 3.87, 13.06], [0.0, 0.0, 14.03], [2.6, 2.6, 14.03], [1.34, 1.81, 15.0], [-1.34, 8.61, 15.0], [-1.34, 6.01, 15.89], [1.34, 4.41, 15.89], [0.0, 2.6, 16.86], [-2.6, 5.21, 16.86], [-3.4, 6.47, 17.83], [3.4, 3.95, 17.83], [0.8, 3.95, 18.72], [-0.8, 6.47, 18.72], [2.6, 2.6, 19.69], [0.0, 0.0, 19.69], [3.95, 4.41, 20.65], [-3.95, 6.01, 20.65], [1.25, 3.39, 21.65], [-1.29, 7.01, 21.57], [-2.58, 5.28, 22.43], [-0.04, 2.57, 22.55], [-0.7, 9.04, 23.45], [0.75, 1.28, 23.49], [-1.98, 6.31, 24.75], [1.8, 3.85, 24.58], [-0.12, 10.29, 25.27], [2.38, 2.46, 25.55], [0.81, 1.73, 26.26], [-1.38, 8.64, 26.34], [0.88, 9.27, 7.43], [-0.88, 1.16, 7.43], [2.6, 7.81, 8.46], [-0.0, 5.21, 8.4], [-1.29, 4.32, 9.31], [1.28, 6.1, 9.31], [1.26, 8.66, 10.24], [-1.25, 1.76, 10.24], [2.6, 5.21, 11.18], [-0.0, 7.81, 11.18], [-0.8, 3.85, 12.16], [0.8, 6.57, 12.16], [3.4, 6.55, 13.06], [-3.4, 3.87, 13.06], [0.0, 5.21, 14.03], [-2.6, 2.6, 14.03], [1.34, 7.01, 15.0], [-1.34, 3.4, 15.0], [3.87, 6.01, 15.89], [-3.87, 4.41, 15.89], [0.0, 7.81, 16.86], [2.6, 5.21, 16.86], [1.81, 6.47, 17.83], [-1.81, 3.95, 17.83], [0.8, 9.16, 18.72], [-0.8, 1.26, 18.72], [-2.6, 2.6, 19.69], [0.0, 5.21, 19.69], [-1.26, 4.41, 20.65], [1.26, 6.01, 20.65], [1.37, 8.64, 21.6], [-1.31, 1.76, 21.61], [2.6, 5.17, 22.51], [0.05, 7.8, 22.43], [-0.9, 3.82, 23.49], [0.81, 6.57, 23.45], [3.43, 6.61, 24.78], [-3.68, 3.89, 26.4], [0.01, 5.19, 25.14], [-2.35, 2.38, 26.14], [1.34, 6.35, 26.5], [-0.97, 3.8, 26.78], [-3.14, 6.21, 40.57], [-1.05, 5.17, 39.64], [-1.57, 6.74, 37.7], [-2.61, 4.65, 36.72], [-1.04, 5.17, 34.84], [-3.13, 6.21, 33.88], [-2.62, 4.65, 32.0], [-1.58, 6.72, 31.05], [-3.18, 6.22, 29.08], [-0.13, 2.11, 28.04], [1.03, 4.13, 40.57], [-2.1, 8.3, 39.64], [2.6, 4.65, 37.7], [1.56, 2.57, 36.72], [-2.09, 8.29, 34.84], [1.04, 4.13, 33.88], [1.56, 2.56, 31.98], [2.61, 4.63, 31.02], [1.09, 4.08, 29.09], [-1.07, 5.09, 28.39], [4.16, 5.17, 40.57], [1.03, 9.34, 39.64], [-4.69, 5.69, 37.7], [-0.53, 8.82, 36.72], [1.04, 9.34, 34.84], [4.16, 5.17, 33.88], [-0.54, 8.82, 31.98], [-4.7, 5.7, 31.03], [4.22, 5.18, 29.07], [2.12, 6.27, 28.32], [-2.09, 3.09, 40.57], [-0.01, 2.05, 39.64], [-0.53, 3.61, 37.7], [3.64, 6.74, 36.72], [-0.0, 2.04, 34.84], [-2.09, 3.08, 33.88], [3.64, 6.72, 31.99], [-0.5, 3.62, 31.07], [-2.11, 3.08, 29.32], [1.11, 9.27, 28.29], [-0.01, 7.25, 40.57], [2.07, 6.21, 39.64], [1.56, 7.78, 37.7], [0.52, 5.69, 36.72], [2.08, 6.21, 34.84], [-0.0, 7.25, 33.88], [0.52, 5.68, 31.99], [1.53, 7.76, 31.09], [-0.02, 7.21, 29.16], [-2.04, 8.25, 28.18]], "relaxed_positions_A": [[0.88, 4.06, 7.43], [-0.88, 6.37, 7.43], [2.6, 2.6, 8.46], [-0.0, 0.0, 8.4], [3.92, 4.32, 9.31], [-3.93, 6.1, 9.31], [1.26, 3.45, 10.24], [-1.25, 6.97, 10.24], [-2.61, 5.21, 11.18], [0.0, 2.6, 11.18], [-0.8, 9.06, 12.16], [0.8, 1.36, 12.16], [-1.81, 6.55, 13.06], [1.81, 3.87, 13.06], [0.0, 0.0, 14.03], [2.6, 2.6, 14.03], [1.34, 1.81, 15.0], [-1.34, 8.61, 15.0], [-1.34, 6.01, 15.89], [1.34, 4.41, 15.89], [0.0, 2.6, 16.86], [-2.6, 5.21, 16.86], [-3.4, 6.47, 17.83], [3.4, 3.95, 17.83], [0.8, 3.95, 18.72], [-0.8, 6.47, 18.72], [2.6, 2.6, 19.69], [0.0, 0.0, 19.69], [3.95, 4.41, 20.65], [-3.95, 6.01, 20.65], [1.24, 3.4, 21.58], [-1.3, 7.01, 21.51], [-2.59, 5.29, 22.47], [-0.04, 2.58, 22.51], [-0.7, 9.04, 23.43], [0.72, 1.27, 23.44], [-1.97, 6.3, 24.6], [1.74, 3.83, 24.45], [-0.14, 10.32, 25.28], [2.38, 2.44, 25.44], [0.8, 1.76, 26.19], [-1.42, 8.66, 26.25], [0.88, 9.27, 7.43], [-0.88, 1.16, 7.43], [2.6, 7.81, 8.46], [-0.0, 5.21, 8.4], [-1.29, 4.32, 9.31], [1.28, 6.1, 9.31], [1.26, 8.66, 10.24], [-1.25, 1.76, 10.24], [2.6, 5.21, 11.18], [0.0, 7.81, 11.18], [-0.8, 3.85, 12.16], [0.8, 6.57, 12.16], [3.4, 6.55, 13.06], [-3.4, 3.87, 13.06], [0.0, 5.21, 14.03], [-2.6, 2.6, 14.03], [1.34, 7.01, 15.0], [-1.34, 3.4, 15.0], [3.87, 6.01, 15.89], [-3.87, 4.41, 15.89], [0.0, 7.81, 16.86], [2.6, 5.21, 16.86], [1.81, 6.47, 17.83], [-1.81, 3.95, 17.83], [0.8, 9.16, 18.72], [-0.8, 1.26, 18.72], [-2.6, 2.6, 19.69], [0.0, 5.21, 19.69], [-1.26, 4.41, 20.65], [1.26, 6.01, 20.65], [1.34, 8.65, 21.55], [-1.29, 1.76, 21.55], [2.61, 5.18, 22.63], [0.03, 7.81, 22.4], [-0.95, 3.8, 23.43], [0.8, 6.58, 23.4], [3.36, 6.55, 24.76], [-3.66, 3.9, 26.33], [-0.03, 5.17, 25.07], [-2.39, 2.35, 26.13], [1.32, 6.21, 26.47], [-0.96, 3.81, 26.7], [-3.1, 6.14, 40.6], [-1.02, 5.1, 39.67], [-1.53, 6.67, 37.72], [-2.57, 4.58, 36.75], [-1.01, 5.1, 34.87], [-3.09, 6.14, 33.91], [-2.57, 4.59, 32.02], [-1.54, 6.65, 31.04], [-3.14, 6.14, 29.06], [-0.08, 2.02, 28.02], [1.07, 4.06, 40.6], [-2.06, 8.23, 39.67], [2.64, 4.58, 37.72], [1.59, 2.5, 36.75], [-2.05, 8.23, 34.87], [1.08, 4.06, 33.91], [1.6, 2.49, 32.0], [2.65, 4.57, 31.02], [1.13, 4.0, 29.09], [-1.0, 5.04, 28.28], [4.19, 5.1, 40.6], [1.07, 9.27, 39.67], [-4.66, 5.63, 37.72], [-0.49, 8.75, 36.75], [1.08, 9.27, 34.87], [4.2, 5.1, 33.91], [-0.5, 8.75, 32.01], [-4.66, 5.62, 31.03], [4.25, 5.09, 29.07], [2.15, 6.19, 28.26], [-2.06, 3.02, 40.6], [0.02, 1.98, 39.67], [-0.49, 3.54, 37.72], [3.68, 6.67, 36.75], [0.03, 1.98, 34.87], [-2.05, 3.02, 33.91], [3.68, 6.66, 32.01], [-0.46, 3.55, 31.05], [-2.06, 3.01, 29.27], [1.13, 9.2, 28.24], [0.03, 7.19, 40.6], [2.11, 6.15, 39.67], [1.59, 7.71, 37.72], [0.55, 5.63, 36.75], [2.12, 6.14, 34.87], [0.03, 7.18, 33.91], [0.56, 5.62, 32.01], [1.59, 7.7, 31.08], [0.03, 7.15, 29.17], [-1.99, 8.14, 28.1]], "largest_force_eV_per_A": 0.025}, "notes_on_the_results": {"warnings": ["The Fermi level has reached r²SCAN's own conduction band, whose carriers hold it back, so the barriers are less sure. The edges are read just behind the relaxed atoms.", "TaP has few states at its Fermi level, which its faces, strain or doping can therefore move, and it's calculated without spin–orbit coupling.", "The joined cell has rearranged, moving an atom of O in CaMoO₄ by 2.0 Å, and another search could end elsewhere.", "Alone, the slab of TaP has rearranged, moving an atom of Ta by 2.0 Å. Its bare levels are that slab's, and the work is measured against it.", "The new slab is one more start, and not a search of the face's reconstructions, and the second joined cell is one more placing. A lower joined cell would have a higher work, and could have another line-up and dipole. The comparison with measurements had each search's own bare slabs and joined cell, so it doesn't test a work that is found this way."]}, "run_times": ["structure search with the learned potential PET-MAD and D3 (134 atoms): 338 s on 16 vCPUs (AMD EPYC).", "r²SCAN+rVV10 potentials and edges of a bulk crystal in our DFT code (12 atoms): 6 s on 16 vCPUs (AMD EPYC).", "HSE06 band edges of a bulk crystal in our DFT code (12 atoms): 10 s on 16 vCPUs (AMD EPYC).", "r²SCAN+rVV10 relaxation of a slab in our DFT code, 3 runs (50 to 134 atoms): 30 to 361 s each on 16 vCPUs (AMD EPYC, Intel Xeon).", "r²SCAN+rVV10 single point of a slab in our DFT code (134 atoms): 526 s on 60 vCPUs (Intel Xeon).", "r²SCAN+rVV10 single point of a slab in our DFT code, 2 runs (50 to 84 atoms): 75 to 143 s each on 16 vCPUs (AMD EPYC).", "r²SCAN+rVV10 single point of a slab in our DFT code, 2 runs (134 atoms): 465 to 555 s each on 60 vCPUs (AMD EPYC).", "r²SCAN+rVV10 single point of a slab in our DFT code (84 atoms): 145 s on 32 vCPUs (AMD EPYC).", "r²SCAN+rVV10 single point of a slab in our DFT code, 2 runs (50 atoms): 178 to 285 s each on 16 vCPUs (Intel Xeon).", "potentials and band edges of a bulk crystal in our DFT code, in r²SCAN+rVV10 (12 atoms): 5 s on 16 vCPUs (AMD EPYC).", "r²SCAN+rVV10 relaxation of a slab in our DFT code (50 atoms): 131 s on 8 vCPUs (AMD EPYC).", "search of a film's placings with the learned potential PET-MAD and D3 (134 atoms): 62 s on 16 vCPUs (Intel Xeon).", "r²SCAN+rVV10 relaxation of a slab in our DFT code (134 atoms): 175 s on 16 vCPUs (Intel Xeon).", "HSE06 band edges of CaMoO₄, at listed points and over the zone, in our DFT code (12 atoms): 20 s on 16 vCPUs (AMD EPYC)."]}